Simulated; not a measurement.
{"material": "F-43m AlP(110) on Pnma Sn₂S₃(101)", "family": "junctions of semiconductors and insulators", "design": {"substrate": "Sn2S3", "film": "AlP", "fit": 1}, "method": "One abrupt interface between two stoichiometric slabs in vacuum, at 0 K, with the film strained to the substrate. Indices are on the axes of each space group's standard setting. Each crystal was relaxed beforehand in r²SCAN+rVV10 in VASP. The learned potential PET-MAD ranked its faces and endings, and with D3 chose the arrangement, and but for magnetic metals and some other magnets set the film's thinning and inner displacements and each slab's far face, which DFT holds as they are. r²SCAN+rVV10 in our DFT code (PAW, 480 eV, dipole correction) relaxed up to 6 Å on each side of the interface, and the same atoms of each slab alone, for up to three pairs of endings. The values are those of the pair with the highest work of separation less the cost of its two cuts, which is the potential's less what the bare slabs gain in DFT. Band edges are those of the unstrained bulk crystals in HSE06, plus any spin–orbit shift from r²SCAN in VASP, lined up by the atoms' potentials in each slab's middle, and followed to the interface along any field there.", "check_against_measurements": {"summary": "The valence offsets were compared with published measurements on 103 pairs, whatever face was measured, and the conduction offsets on 40, many of them derived from measured gaps. They were 0.91 and 0.93 eV off (root mean square). Half of the valence offsets were within 0.38 eV, but 19 missed by over 1 eV, and the worst by 3.9 eV. Sorted afterwards, those with a face that is said to be made neutral by a partly filled plane, or with a warning of a field, did no better than predicting no change, and those with a gap of over 6 eV were about 1.2 eV off. The work and the dipole are unchecked. About a fifth of the library was added after this comparison: most of its magnets, ordered alloys and semimetals, every crystal of over 24 atoms, and those with Pr, Nd or a noble gas.", "properties": {"valence offset": {"bar": "missed, with a mean error in a change of 0.92 eV, against a bar of 0.35 and 1.76 for predicting no change", "least_change_taken_as_resolved": "0.95 eV"}, "conduction offset": {"bar": "missed, with a mean error in a change of 0.70 eV, against a bar of 0.35 and 1.42 for predicting no change", "least_change_taken_as_resolved": "0.95 eV"}}}, "known_limit": "Our DFT code often warns that a k-mesh, which is shifted off Γ, lacks the crystal's symmetry. For 107 bulk crystals with that warning, the HSE06 gaps were within 0.1 eV of VASP's. Its effect on the slabs is untested.", "warnings": ["Nothing tests how far the two crystals would react in time, or whether this interface could be grown. Other faces, endings or oxygen contents can give very different values."], "substrate": {"formula": "Sn2S3", "space_group": "Pnma", "lattice_lengths_A": [8.954, 3.755, 14.103], "face": "(101)", "cells_in_the_ending": 1, "outer_planes_before_relaxing": "Sn, S at 1.1 Å, SnS₂ at 2.4 Å", "on_the_relaxed_bare_face": "each element's outermost atom lies at a depth of 0.0 Å for Sn and 0.9 Å for S", "hse06_gap_eV": 1.22, "r2scan_rvv10_gap_without_spin_orbit_coupling_eV": 0.81, "spin_orbit_coupling_included": true, "bare_ionisation_energy_eV": 5.07, "bare_electron_affinity_eV": 3.85}, "film": {"formula": "AlP", "space_group": "F-43m", "lattice_lengths_A": [5.464, 5.464, 5.464], "face": "(110)", "cells_in_the_ending": 1, "outer_planes_before_relaxing": "AlP, AlP at 1.9 Å", "on_the_relaxed_bare_face": "each element's outermost atom lies at a depth of 0.0 Å for P and 0.6 Å for Al", "note": "The lattice lengths are the unstrained crystal's, and the bare levels the strained film's.", "hse06_gap_eV": 2.27, "r2scan_rvv10_gap_without_spin_orbit_coupling_eV": 1.86, "spin_orbit_coupling_included": false, "bare_ionisation_energy_eV": 6.26, "bare_electron_affinity_eV": 4.0}, "fit": "3 cells of AlP(110) on 1 of Sn₂S₃(101), with [1-10] along [010], in 62.7 Å² and 120 atoms; the film is strained by +1.9% and −2.8% in the plane and −0.1% along its normal", "values": {"valence_offset_eV": -0.53, "conduction_offset_eV": 0.51, "work_of_separation_J_per_m2": 0.27, "shortest_distance_across_A": 2.83, "interface_dipole_eV": 0.66, "alignment": "straddling (type I), with the lower conduction edge in Sn₂S₃ and the higher valence edge in Sn₂S₃"}, "standard_errors": {}, "definitions": {"valence_offset_eV": "The film's valence edge less the substrate's.", "conduction_offset_eV": "The film's conduction edge less the substrate's.", "work_of_separation_J_per_m2": "The energy to part the interface into two relaxed slabs, with the film still strained.", "shortest_distance_across_A": "The shortest distance between an atom of the substrate and one of the film.", "interface_dipole_eV": "How far joining raises the film's levels against the substrate's, from where a common vacuum level puts them."}, "search": ["the learned potential PET-MAD, with D3's dispersion, relaxed 32 placings, and has a work of separation of 0.24 J/m² for this one", "Sn₂S₃ ends, before relaxing and in one cell of its face, in Sn, S at 1.1 Å, SnS₂ at 2.4 Å", "AlP ends, before relaxing and in one cell of its face, in AlP, AlP at 1.9 Å"], "other_endings": [], "bonding": "shortest distance across 2.83 Å (Al–Sn, the film's atom first); contacts within 1.17 times their covalent radii and 0.7 Å of both atoms' shortest: Al–Sn 1.6 per nm² at 2.83 Å", "structure": {"cell_A": [[3.755, 0.0, 0.0], [0.0, 16.705, 0.0], [0.0, 0.0, 57.6]], "symbols": "Sn S S S Sn Sn S Sn S S S S Sn S Sn Sn S S Sn S S Sn S S Sn Sn S Sn S S S S Sn S Sn Sn S S Sn S S Sn S S Sn Sn S Sn S S S S Sn S Sn Sn S S S Sn Al P Al P Al P Al P Al P Al P Al P Al P Al P Al P Al P Al P Al P Al P Al P Al P Al P Al P Al P Al P Al P Al P Al P Al P Al P Al P Al P Al P Al P Al P", "substrate_atoms": 60, "positions_from_the_learned_potential_A": [[0.95, 12.47, 6.7], [2.82, 10.97, 7.66], [0.94, 5.2, 8.89], [0.94, 13.75, 8.96], [0.94, 7.85, 9.15], [2.82, 12.24, 9.9], [2.82, 2.43, 10.51], [2.82, 4.97, 10.62], [0.94, 10.69, 10.8], [2.82, 7.53, 10.92], [0.94, 16.43, 12.06], [2.82, 13.38, 12.16], [0.94, 2.23, 12.3], [0.94, 4.82, 12.43], [0.94, 11.83, 13.12], [2.82, 16.04, 13.84], [2.82, 10.33, 14.0], [2.82, 2.07, 14.06], [0.94, 7.5, 14.13], [0.94, 13.15, 15.24], [2.82, 6.05, 15.27], [2.82, 11.69, 16.38], [0.94, 0.42, 16.45], [0.94, 8.87, 16.51], [0.94, 3.16, 16.67], [2.82, 7.37, 17.41], [2.82, 14.38, 18.08], [2.82, 0.25, 18.19], [0.94, 5.84, 18.38], [2.82, 2.74, 18.48], [0.94, 11.65, 19.59], [2.82, 8.56, 19.69], [0.94, 14.15, 19.88], [0.94, 0.02, 19.99], [0.94, 7.03, 20.66], [2.82, 11.24, 21.4], [2.82, 5.53, 21.56], [2.82, 13.98, 21.62], [0.94, 2.71, 21.69], [0.94, 8.35, 22.8], [2.82, 1.25, 22.83], [2.82, 6.89, 23.94], [0.94, 12.33, 24.01], [0.94, 4.07, 24.07], [0.94, 15.07, 24.23], [2.82, 2.57, 24.94], [2.82, 9.58, 25.71], [2.82, 12.18, 25.78], [0.94, 1.01, 25.9], [2.82, 14.68, 26.0], [0.94, 6.92, 27.3], [2.82, 3.75, 27.21], [0.94, 9.48, 27.53], [0.94, 12.01, 27.57], [0.94, 2.2, 28.11], [2.82, 6.67, 29.08], [2.82, 0.74, 29.17], [2.82, 9.3, 29.28], [0.93, 3.62, 30.23], [2.81, 2.22, 31.23], [0.92, 9.06, 50.26], [2.8, 7.92, 50.9], [2.8, 6.69, 48.88], [0.92, 10.85, 48.78], [0.92, 9.46, 46.84], [2.79, 8.04, 46.89], [2.79, 6.69, 44.94], [0.91, 10.85, 44.94], [0.91, 9.48, 43.01], [2.79, 8.06, 43.01], [2.79, 6.69, 41.08], [0.91, 10.85, 41.08], [0.91, 9.48, 39.15], [2.79, 8.06, 39.16], [2.79, 6.68, 37.26], [0.92, 10.83, 37.22], [0.92, 9.51, 35.21], [2.79, 8.09, 35.34], [2.78, 6.3, 33.87], [0.91, 10.69, 33.18], [0.92, 14.63, 50.26], [2.8, 13.49, 50.9], [2.8, 12.26, 48.88], [0.92, 16.42, 48.78], [0.92, 15.03, 46.84], [2.79, 13.61, 46.89], [2.79, 12.26, 44.94], [0.91, 16.42, 44.94], [0.91, 15.04, 43.01], [2.79, 13.63, 43.01], [2.79, 12.26, 41.08], [0.91, 16.42, 41.08], [0.91, 15.04, 39.15], [2.79, 13.63, 39.16], [2.79, 12.25, 37.24], [0.91, 16.38, 37.21], [0.92, 15.05, 35.2], [2.79, 13.62, 35.31], [2.79, 11.84, 33.81], [0.91, 16.24, 33.19], [0.92, 3.49, 50.26], [2.8, 2.35, 50.9], [2.8, 1.12, 48.88], [0.92, 5.28, 48.78], [0.92, 3.89, 46.84], [2.79, 2.47, 46.89], [2.79, 1.12, 44.94], [0.91, 5.28, 44.94], [0.91, 3.91, 43.01], [2.79, 2.49, 43.01], [2.79, 1.12, 41.08], [0.91, 5.28, 41.08], [0.91, 3.91, 39.15], [2.79, 2.49, 39.16], [2.79, 1.1, 37.24], [0.91, 5.26, 37.22], [0.91, 3.88, 35.25], [2.79, 2.47, 35.32], [2.79, 0.8, 33.65], [0.91, 5.16, 33.24]], "relaxed_positions_A": [[0.95, 12.47, 6.7], [2.82, 10.97, 7.66], [0.94, 5.2, 8.89], [0.94, 13.75, 8.96], [0.94, 7.85, 9.15], [2.82, 12.24, 9.9], [2.82, 2.43, 10.51], [2.82, 4.97, 10.62], [0.94, 10.69, 10.8], [2.82, 7.53, 10.92], [0.94, 16.43, 12.06], [2.82, 13.38, 12.16], [0.94, 2.23, 12.3], [0.94, 4.82, 12.43], [0.94, 11.83, 13.12], [2.82, 16.04, 13.84], [2.82, 10.33, 14.0], [2.82, 2.07, 14.06], [0.94, 7.5, 14.13], [0.94, 13.15, 15.24], [2.82, 6.05, 15.27], [2.82, 11.69, 16.38], [0.94, 0.42, 16.45], [0.94, 8.87, 16.51], [0.94, 3.16, 16.67], [2.82, 7.37, 17.41], [2.82, 14.38, 18.08], [2.82, 0.25, 18.19], [0.94, 5.84, 18.38], [2.82, 2.74, 18.48], [0.94, 11.65, 19.59], [2.82, 8.56, 19.69], [0.94, 14.15, 19.88], [0.94, 0.02, 19.99], [0.94, 7.03, 20.66], [2.82, 11.24, 21.4], [2.82, 5.53, 21.56], [2.82, 13.98, 21.62], [0.94, 2.71, 21.69], [0.94, 8.35, 22.8], [2.82, 1.25, 22.83], [2.82, 6.89, 23.94], [0.94, 12.33, 24.01], [0.94, 4.07, 24.07], [0.94, 15.07, 24.23], [2.82, 2.57, 24.94], [2.82, 9.59, 25.7], [2.82, 12.18, 25.78], [0.94, 1.01, 25.91], [2.82, 14.68, 26.02], [0.94, 6.93, 27.31], [2.82, 3.76, 27.21], [0.94, 9.48, 27.52], [0.94, 12.0, 27.58], [0.94, 2.21, 28.12], [2.82, 6.68, 29.09], [2.81, 0.75, 29.18], [2.82, 9.31, 29.27], [0.93, 3.65, 30.23], [2.81, 2.26, 31.26], [0.92, 9.05, 50.28], [2.8, 7.9, 50.91], [2.8, 6.68, 48.89], [0.92, 10.83, 48.79], [0.92, 9.45, 46.86], [2.8, 8.02, 46.9], [2.79, 6.68, 44.95], [0.92, 10.83, 44.96], [0.91, 9.46, 43.03], [2.79, 8.05, 43.03], [2.79, 6.68, 41.1], [0.92, 10.83, 41.1], [0.91, 9.46, 39.17], [2.79, 8.05, 39.17], [2.79, 6.68, 37.26], [0.92, 10.81, 37.21], [0.91, 9.5, 35.2], [2.79, 8.08, 35.32], [2.79, 6.3, 33.84], [0.91, 10.68, 33.16], [0.92, 14.61, 50.28], [2.8, 13.47, 50.91], [2.8, 12.24, 48.89], [0.92, 16.4, 48.79], [0.92, 15.01, 46.86], [2.8, 13.59, 46.9], [2.79, 12.25, 44.95], [0.92, 16.4, 44.96], [0.91, 15.03, 43.03], [2.79, 13.62, 43.03], [2.79, 12.25, 41.1], [0.92, 16.4, 41.1], [0.91, 15.03, 39.17], [2.79, 13.62, 39.17], [2.79, 12.24, 37.25], [0.92, 16.37, 37.21], [0.92, 15.05, 35.2], [2.79, 13.62, 35.3], [2.79, 11.85, 33.79], [0.92, 16.25, 33.18], [0.92, 3.48, 50.28], [2.8, 2.34, 50.91], [2.8, 1.11, 48.89], [0.92, 5.26, 48.79], [0.92, 3.88, 46.86], [2.8, 2.46, 46.9], [2.79, 1.11, 44.95], [0.92, 5.26, 44.96], [0.91, 3.89, 43.03], [2.79, 2.48, 43.03], [2.79, 1.11, 41.1], [0.92, 5.26, 41.1], [0.91, 3.89, 39.17], [2.79, 2.48, 39.17], [2.79, 1.09, 37.26], [0.91, 5.25, 37.22], [0.91, 3.88, 35.26], [2.79, 2.47, 35.33], [2.8, 0.8, 33.68], [0.91, 5.13, 33.24]], "largest_force_eV_per_A": 0.038}, "run_times": ["structure search with the learned potential PET-MAD and D3 (120 atoms): 279 s on 16 vCPUs (AMD EPYC).", "r²SCAN+rVV10 potentials and edges of a bulk crystal in our DFT code, 2 runs (2 to 20 atoms): 12 to 20 s each on 16 vCPUs (AMD EPYC).", "HSE06 band edges of a bulk crystal in our DFT code (20 atoms): 7 s on 60 vCPUs (AMD EPYC).", "HSE06 band edges of a bulk crystal in our DFT code (2 atoms): 4 s on 16 vCPUs (AMD EPYC).", "r²SCAN+rVV10 relaxation of a slab in our DFT code, 3 runs (60 to 120 atoms): 28 to 127 s each on 16 vCPUs (AMD EPYC, Intel Xeon).", "r²SCAN+rVV10 single point of a slab in our DFT code, 3 runs (60 to 120 atoms): 30 to 98 s each on 16 vCPUs (AMD EPYC, Intel Xeon)."]}